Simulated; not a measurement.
{"formula": "AuAsAt", "space_group": "P-1", "property": "orbital make-up of the electronic states", "method": {"name": "r²SCAN+rVV10, with Löwdin's projections of the states", "program": "our DFT code", "known_error": "In our tests on 61 crystals, our DFT code and VASP agreed within 0.05 eV on a centre and 1 point on a share nine times in ten, but another choice of orbitals often changes a share by 10 to 60% of itself, and typically moves a centre by 0.1 eV, or by 0.3 for an early metal's d and 0.7 for a metal's p."}, "notes": ["Our DFT code projects the states on free atoms' orbitals, made orthogonal by Löwdin's method, and our own script averages over energy, so counts and shares are approximate.", "A shell's centre is the mean energy of the middle 80% of its filled states, over all its element's atoms, and its marks are the means around their 10% and 90% points. Its count includes its share of the bonds, so a formally empty shell has one too.", "Energies are from the valence-band top, and states are counted down to −12 eV, or −17 for As 4s, As 4p and At 6p. A shell may have gaps between its marks, so its centre is a mean and needn't be a level. Weight in a distant band can pull a mark far out, and the centre too.", "The shares of the highest filled and the lowest empty state are means over any states that are degenerate with them. Those within 0.3 eV can differ, since a flatter band nearby can outweigh that state.", "The rest of the states lies in shells that aren't named, such as most elements' outer s, or in no orbital, as between the atoms. Most metals' empty p shells aren't projected on, so their neighbours' counts and shares take in part of that weight.", "These states are calculated without spin–orbit coupling, which would split At 6p and Au 5d.", "The remaining notes are on the crystal's structure and ground state.", "Nearly all the compounds of At from which the hull is built are copies of like elements' compounds, so a missing competing phase is likelier than usual.", "Spin–orbit coupling, left out unless a result names it, is strong in At. In our r²SCAN tests it raised four astatides' formation energies by 0.2 eV per At atom, lowered KAtF₄'s by as much, and narrowed the astatides' gaps by up to 0.9 eV.", "With spin–orbit coupling a gap in r²SCAN+rVV10 is usually too narrow, so it needn't be nearer the real one than the gap without."], "caution": "The crystal's structure or ground state is in some doubt; see the notes after the results.", "values": {"filled_shells": {"Au 5d": {"electrons_per_atom": 9.5, "centre_eV": -4.52, "lower_mark_eV": -5.8, "upper_mark_eV": -2.7}, "As 4s": {"electrons_per_atom": 1.8, "centre_eV": -10.75, "lower_mark_eV": -13.3, "upper_mark_eV": -3.3}, "As 4p": {"electrons_per_atom": 3.3, "centre_eV": -3.6, "lower_mark_eV": -7.3, "upper_mark_eV": -0.9}, "At 6p": {"electrons_per_atom": 5.2, "centre_eV": -2.37, "lower_mark_eV": -5.0, "upper_mark_eV": -1.0}}, "shares_within_0.3_eV_of_the_valence_band_top_percent": {"As 4p": 54, "At 6p": 23, "Au 5d": 15, "As 4s": 5, "the rest": 3}, "shares_within_0.3_eV_of_the_conduction_band_bottom_percent": {"As 4p": 50, "At 6p": 23, "Au 5d": 20, "As 4s": 1, "the rest": 5}, "shares_of_the_highest_filled_state_percent": {"As 4p": 52, "At 6p": 26, "Au 5d": 13, "As 4s": 6, "the rest": 3}, "shares_of_the_lowest_empty_state_percent": {"As 4p": 48, "At 6p": 24, "Au 5d": 21, "As 4s": 1, "the rest": 6}}, "structure": {"cell": {"a": 4.24, "b": 4.671, "c": 9.948, "alpha": 79.8, "beta": 80.67, "gamma": 76.9}, "sites": [["Au", "2i", 0.1168, 0.3145, 0.3259], ["As", "2i", 0.2613, 0.6638, 0.4549], ["At", "2i", 0.2891, 0.813, 0.848]], "relaxed_in": "r²SCAN+rVV10", "starting_structure": "a guess, made by putting other elements into another crystal's structure, with its cell estimated from like compounds, by learned potentials and a fit to DFT's volumes"}, "ground_state": {"method": "r²SCAN+rVV10", "program": "our DFT code", "energy_above_hull_meV_per_atom": 42, "magnetic_order": "none"}, "notes_on_the_results": {"notes": ["The remaining notes are on the crystal's structure and ground state.", "At its size, the gap in r²SCAN+rVV10 is typically 20 to 40% too narrow, by our tests, and can be under half the real one."]}, "run_times": {"this_property": ["Our DFT code, r²SCAN+rVV10 single point with density of states (6 atoms, 147 k-points, 1,008-point k-mesh for the density of states): 23 s on 16 vCPUs (AMD EPYC)."]}}